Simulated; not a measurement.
{"material": "P6/mmm ThNi₂(10-10) on Cmc2₁ Sr₂Nb₂O₇(010)", "family": "metals on semiconductors and insulators", "design": {"substrate": "Sr2Nb2O7", "film": "ThNi2", "fit": 1}, "method": "One abrupt interface between two stoichiometric slabs in vacuum, at 0 K, with the film strained to the substrate. Indices are on the axes of each space group's standard setting. Each crystal was relaxed beforehand in r²SCAN+rVV10 in VASP. The learned potential PET-MAD ranked its faces and endings, and with D3 chose the arrangement, and but for magnetic metals and some other magnets set the film's thinning and inner displacements and each slab's far face, which DFT holds as they are. r²SCAN+rVV10 in our DFT code (PAW, 480 eV, dipole correction) relaxed up to 6 Å on each side of the interface, and the same atoms of each slab alone, for up to three pairs of endings. The values are those of the pair with the highest work of separation less the cost of its two cuts, which is the potential's less what the bare slabs gain in DFT. Band edges are those of the unstrained bulk crystals in HSE06, plus any spin–orbit shift from r²SCAN in VASP, lined up by the atoms' potentials in each slab's middle, and followed to the interface along any field there.", "check_against_measurements": {"summary": "The barriers were compared with published measurements on 249 pairs, whatever face was measured and with a pair's two barriers related by its measured gap, and were 0.45 eV off for electrons and 0.53 for holes (root mean square), with the largest misses on wide gaps. Their differences between two substrates under one metal beat predicting none, though for electrons only narrowly without the gaps of over 5 eV, but those between two metals on one substrate didn't: they were 0.44 eV off against 0.38, though 70% of those measured at 0.2 eV or more had the right sign. The works were compared with those of 62 pairs, mostly from liquid drops on ceramics or glass and then raised by 28% (the median by which the solid metals' calculated surface energies exceed their liquids' measured surface tensions), and were 0.76 J/m² too high on average, most of all on nitrides, SiC and diamond, and their differences were worse than predicting none (1.04 against 0.54 J/m²). The dipole is unchecked. Where two metals' barriers were calculated to differ by 0.65 eV or more, the measured difference was typically a third of that, so a ranking of metals is the calculation's, and may not hold in real contacts. The 25 electron barriers that were calculated at 0.6 eV or less, with 1.5 eV or more for holes, were 0.5 eV too low on average. About a fifth of the library was added after this comparison: most of its magnets, ordered alloys and semimetals, every crystal of over 24 atoms, and those with Pr, Nd or a noble gas. Eleven electron barriers with those metals, seven of them Cr's, were then 0.77 eV off, or 0.43 without Cr on BN, which was 2.2 eV too low. Three more were stopped unfinished.", "properties": {"electron barrier": {"bar": "missed, with an error in a change of substrate of 0.63 eV, against a bar of 0.40 and 1.31 for predicting no change", "least_change_taken_as_resolved": "0.65 eV"}, "hole barrier": {"bar": "missed, with an error in a change of substrate of 0.80 eV, against a bar of 0.40 and 1.71 for predicting no change", "least_change_taken_as_resolved": "0.8 eV"}}, "failed": {"a barrier's change between two metals on one substrate": "an error of 0.44 eV, against a bar of 0.40 and 0.38 for predicting no change", "work of separation": "an error in a change of 1.04 J/m², against a bar of 0.45 and 0.54 for predicting no change"}}, "known_limit": "Against measurements of liquid metals on crystals with a gap, this method's works of separation did worse than predicting no change. They are those of ideal, clean faces, and can be many times the measured ones, above all on diamond, SiC and nitrides. Our DFT code often warns that a k-mesh, which is shifted off Γ, lacks the crystal's symmetry. For 107 bulk crystals with that warning, the HSE06 gaps were within 0.1 eV of VASP's. Its effect on the slabs is untested.", "warnings": ["Nothing tests how far the two crystals would react in time, or whether this interface could be grown. Other faces, endings or oxygen contents can give very different values."], "caution": "Some of these results are doubtful; see the notes after them.", "substrate": {"formula": "Sr2Nb2O7", "space_group": "Cmc2_1", "lattice_lengths_A": [3.961, 26.652, 5.713], "face": "(010)", "cells_in_the_ending": 1, "outer_planes_before_relaxing": "SrO, O at 0.4 Å, Nb at 1.4 Å, O at 1.7 Å", "on_the_relaxed_bare_face": "each element's outermost atom lies at a depth of 0.0 Å for O, 0.7 Å for Sr and 1.3 Å for Nb", "hse06_gap_eV": 4.05, "r2scan_rvv10_gap_without_spin_orbit_coupling_eV": 3.18, "spin_orbit_coupling_included": true, "bare_ionisation_energy_eV": 7.7, "bare_electron_affinity_eV": 3.65}, "film": {"formula": "ThNi2", "space_group": "P6/mmm", "lattice_lengths_A": [4.066, 4.066, 3.759], "face": "(10-10)", "cells_in_the_ending": 1, "outer_planes_before_relaxing": "Th, Ni at 1.2 Å, Ni at 2.3 Å", "on_the_relaxed_bare_face": "each element's outermost atom lies at a depth of 0.0 Å for Th and 0.5 Å for Ni", "note": "The lattice lengths are the unstrained crystal's, and the bare levels the strained film's.", "bare_work_function_eV": 3.1}, "fit": "3 cells of ThNi₂(10-10) on 2 of Sr₂Nb₂O₇(010), with [1-210] along [100], in 45.3 Å² and 124 atoms; the film is strained by +1.3% and −2.6% in the plane and +1.8% along its normal", "values": {"electron_barrier_eV": -0.12, "hole_barrier_eV": 4.18, "work_of_separation_J_per_m2": 1.77, "shortest_distance_across_A": 2.25, "interface_dipole_eV": -0.42}, "standard_errors": {"electron_barrier_eV": 0.2, "hole_barrier_eV": 0.2, "interface_dipole_eV": 0.2}, "definitions": {"electron_barrier_eV": "The substrate's conduction edge less the Fermi level.", "hole_barrier_eV": "The Fermi level less the substrate's valence edge.", "work_of_separation_J_per_m2": "The energy to part the interface into two relaxed slabs, with the film still strained.", "shortest_distance_across_A": "The shortest distance between an atom of the substrate and one of the film.", "interface_dipole_eV": "How far joining raises the film's levels against the substrate's, from where a common vacuum level puts them.", "standard_errors": "Rough allowances for tied endings, a field in a slab, charge in r²SCAN's bands or a semimetal's gap on the k-mesh. They aren't statistical, and leave out the method's own error."}, "search": ["the learned potential PET-MAD, with D3's dispersion, relaxed 30 placings of 3 pairs of endings, and has a work of separation of 1.95 J/m² for this one", "Sr₂Nb₂O₇ ends, before relaxing and in one cell of its face, in SrO, O at 0.4 Å, Nb at 1.4 Å, O at 1.7 Å", "ThNi₂ ends, before relaxing and in one cell of its face, in Th, Ni at 1.2 Å, Ni at 2.3 Å"], "other_endings": ["in the same DFT with ThNi₂ ending in Ni, Th at 1.2 Å, Ni at 2.3 Å, which ranks 0.15 J/m² behind: electron barrier −0.11 eV, hole barrier 4.16 eV, dipole +0.84 eV and work of separation 1.50 J/m², with a bare work function of 4.38 eV for ThNi₂ and Ni–O nearest across (its joined cell's furthest atom, of Sr, moved 1.26 Å; less sure, for charge in r²SCAN's own bands, a negative barrier and a rearranged joined cell)", "in the same DFT with ThNi₂ ending in Ni, Ni at 1.2 Å, Th at 2.3 Å, which ranks 0.55 J/m² behind: electron barrier 0.10 eV, hole barrier 3.95 eV, dipole +0.91 eV and work of separation 1.21 J/m², with a bare work function of 4.66 eV for ThNi₂ and Ni–O nearest across (its joined cell's furthest atom, of Ni, moved 0.55 Å; less sure, for charge in r²SCAN's own bands)"], "bonding": "shortest distance across 2.25 Å (Th–O, the film's atom first); contacts within 1.17 times their covalent radii and 0.7 Å of both atoms' shortest: Th–O 11.0 per nm² at 2.25–2.59 Å", "structure": {"cell_A": [[3.961, 0.0, 0.0], [0.0, 11.426, 0.0], [0.0, 0.0, 53.76]], "symbols": "O Sr O Nb O O O Nb Sr O O O O Sr Nb O O O Nb O Sr O O Sr O Nb O O O Nb Sr O O O O Sr Nb O O O Nb O Sr O O Sr O Nb O O O Nb Sr O O O O Sr Nb O O O Nb O Sr O O Sr O Nb O O O Nb Sr O O O O Sr Nb O O O Nb O Sr O Ni Ni Th Ni Ni Th Ni Ni Th Ni Ni Th Ni Ni Th Ni Ni Th Ni Ni Th Ni Ni Th Ni Ni Th Ni Ni Th Ni Ni Th Ni Ni Th", "substrate_atoms": 88, "positions_from_the_learned_potential_A": [[0.0, 1.04, 7.24], [1.98, 2.41, 7.93], [0.0, 3.89, 7.62], [0.0, 5.46, 8.52], [1.98, 11.38, 8.9], [0.0, 1.75, 9.93], [0.0, 4.61, 10.47], [0.01, 2.88, 11.38], [1.99, 0.02, 11.53], [1.98, 2.99, 11.62], [0.0, 1.42, 12.72], [0.0, 4.28, 13.14], [1.98, 0.14, 14.23], [1.98, 2.87, 14.31], [0.0, 0.01, 14.48], [0.0, 1.74, 15.4], [0.0, 4.56, 15.9], [1.98, 2.88, 16.96], [0.0, 2.69, 17.26], [0.0, 1.18, 18.27], [1.98, 5.35, 18.43], [3.96, 3.9, 18.67], [1.98, 1.04, 20.51], [0.0, 2.5, 20.76], [1.98, 4.04, 20.91], [1.98, 5.55, 21.93], [0.0, 0.03, 22.23], [1.98, 1.7, 23.28], [1.98, 4.6, 23.78], [1.98, 2.86, 24.7], [3.96, 0.02, 24.88], [0.0, 3.0, 24.95], [1.98, 1.42, 26.05], [1.98, 4.28, 26.46], [0.0, 0.19, 27.65], [3.96, 3.03, 27.63], [1.98, 0.14, 27.64], [1.98, 1.73, 28.88], [1.98, 4.56, 29.23], [0.0, 2.95, 30.39], [1.98, 2.94, 30.5], [1.98, 1.29, 31.63], [0.0, 5.74, 30.95], [1.98, 4.32, 31.92], [0.0, 6.76, 7.24], [1.98, 8.12, 7.93], [0.0, 9.6, 7.62], [0.0, 11.17, 8.52], [1.98, 5.67, 8.9], [0.0, 7.46, 9.93], [0.0, 10.32, 10.47], [0.01, 8.59, 11.38], [1.99, 5.73, 11.53], [1.98, 8.71, 11.62], [0.0, 7.14, 12.72], [0.0, 9.99, 13.14], [1.98, 5.86, 14.23], [1.98, 8.59, 14.31], [0.0, 5.72, 14.48], [0.0, 7.45, 15.4], [0.0, 10.27, 15.9], [1.98, 8.6, 16.96], [0.0, 8.4, 17.26], [0.0, 6.89, 18.27], [1.98, 11.07, 18.43], [3.96, 9.61, 18.67], [1.98, 6.76, 20.51], [0.0, 8.21, 20.76], [1.98, 9.75, 20.91], [1.98, 11.26, 21.93], [0.0, 5.74, 22.23], [1.98, 7.41, 23.28], [1.98, 10.31, 23.78], [1.98, 8.58, 24.7], [3.96, 5.73, 24.88], [0.0, 8.71, 24.95], [1.98, 7.14, 26.05], [1.98, 9.99, 26.46], [0.0, 5.88, 27.65], [0.0, 8.65, 27.61], [1.98, 5.84, 27.71], [1.98, 7.48, 28.87], [1.98, 10.36, 29.24], [0.0, 8.8, 30.33], [1.98, 8.76, 30.49], [1.98, 7.19, 31.67], [3.96, 0.13, 30.44], [1.98, 9.91, 32.11], [0.05, 2.26, 46.52], [2.03, 2.25, 45.46], [0.05, 0.35, 44.49], [2.03, 2.26, 43.15], [0.05, 2.26, 42.01], [2.04, 0.36, 40.87], [0.06, 2.26, 39.7], [2.04, 2.28, 38.48], [0.03, 0.35, 37.31], [1.99, 2.18, 36.16], [0.0, 2.12, 34.83], [1.98, 0.32, 33.74], [0.05, 6.06, 46.52], [2.03, 6.06, 45.46], [0.05, 4.16, 44.49], [2.03, 6.07, 43.15], [0.05, 6.07, 42.01], [2.04, 4.17, 40.87], [0.06, 6.07, 39.7], [2.04, 6.07, 38.47], [0.03, 4.17, 37.4], [1.99, 6.13, 36.13], [0.01, 6.14, 34.72], [1.99, 4.15, 34.13], [0.05, 9.87, 46.52], [2.03, 9.87, 45.46], [0.05, 7.97, 44.49], [2.03, 9.88, 43.15], [0.05, 9.88, 42.01], [2.04, 7.98, 40.87], [0.06, 9.88, 39.7], [2.04, 9.86, 38.48], [0.02, 7.98, 37.29], [1.99, 9.89, 36.15], [0.01, 9.94, 34.89], [1.98, 8.03, 33.82]], "relaxed_positions_A": [[0.0, 1.04, 7.24], [1.98, 2.41, 7.93], [0.0, 3.89, 7.62], [0.0, 5.46, 8.52], [1.98, 11.38, 8.9], [0.0, 1.75, 9.93], [0.0, 4.61, 10.47], [0.01, 2.88, 11.38], [1.99, 0.02, 11.53], [1.98, 2.99, 11.62], [0.0, 1.42, 12.72], [0.0, 4.28, 13.14], [1.98, 0.14, 14.23], [1.98, 2.87, 14.31], [0.0, 0.01, 14.48], [0.0, 1.74, 15.4], [0.0, 4.56, 15.9], [1.98, 2.88, 16.96], [0.0, 2.69, 17.26], [0.0, 1.18, 18.27], [1.98, 5.35, 18.43], [3.96, 3.9, 18.67], [1.98, 1.04, 20.51], [0.0, 2.5, 20.76], [1.98, 4.04, 20.91], [1.98, 5.55, 21.93], [0.0, 0.03, 22.23], [1.98, 1.7, 23.28], [1.98, 4.6, 23.78], [1.98, 2.86, 24.7], [3.96, 0.02, 24.88], [0.0, 3.0, 24.95], [1.98, 1.42, 26.05], [1.98, 4.28, 26.46], [0.0, 0.17, 27.66], [3.96, 3.01, 27.64], [1.98, 0.12, 27.63], [1.98, 1.74, 28.84], [1.98, 4.55, 29.25], [0.0, 2.86, 30.37], [1.98, 2.94, 30.53], [1.98, 1.25, 31.62], [0.0, 5.77, 30.9], [1.98, 4.28, 31.91], [0.0, 6.76, 7.24], [1.98, 8.12, 7.93], [0.0, 9.6, 7.62], [0.0, 11.17, 8.52], [1.98, 5.67, 8.9], [0.0, 7.46, 9.93], [0.0, 10.32, 10.47], [0.01, 8.59, 11.38], [1.99, 5.73, 11.53], [1.98, 8.71, 11.62], [0.0, 7.14, 12.72], [0.0, 9.99, 13.14], [1.98, 5.86, 14.23], [1.98, 8.59, 14.31], [0.0, 5.72, 14.48], [0.0, 7.45, 15.4], [0.0, 10.27, 15.9], [1.98, 8.6, 16.96], [0.0, 8.4, 17.26], [0.0, 6.89, 18.27], [1.98, 11.07, 18.43], [3.96, 9.61, 18.67], [1.98, 6.76, 20.51], [0.0, 8.21, 20.76], [1.98, 9.75, 20.91], [1.98, 11.26, 21.93], [0.0, 5.74, 22.23], [1.98, 7.41, 23.28], [1.98, 10.31, 23.78], [1.98, 8.58, 24.7], [3.96, 5.73, 24.88], [0.0, 8.71, 24.95], [1.98, 7.14, 26.05], [1.98, 9.99, 26.46], [0.0, 5.84, 27.67], [0.0, 8.62, 27.6], [1.98, 5.81, 27.71], [1.98, 7.47, 28.83], [1.98, 10.34, 29.26], [0.0, 8.71, 30.28], [1.98, 8.76, 30.49], [1.98, 7.18, 31.68], [3.96, 0.12, 30.43], [1.98, 9.87, 32.06], [0.03, 2.26, 46.59], [2.01, 2.26, 45.53], [0.03, 0.36, 44.57], [2.02, 2.27, 43.23], [0.04, 2.27, 42.09], [2.02, 0.37, 40.95], [0.05, 2.27, 39.77], [2.03, 2.27, 38.54], [0.03, 0.35, 37.32], [1.99, 2.17, 36.2], [0.01, 2.17, 34.87], [1.98, 0.35, 33.74], [0.03, 6.07, 46.59], [2.01, 6.07, 45.53], [0.03, 4.17, 44.57], [2.02, 6.08, 43.23], [0.04, 6.08, 42.09], [2.02, 4.17, 40.95], [0.05, 6.08, 39.77], [2.03, 6.09, 38.54], [0.03, 4.17, 37.46], [1.99, 6.14, 36.2], [0.01, 6.11, 34.75], [1.99, 4.17, 34.17], [0.03, 9.88, 46.59], [2.01, 9.88, 45.53], [0.03, 7.98, 44.57], [2.02, 9.89, 43.23], [0.04, 9.88, 42.09], [2.02, 7.98, 40.95], [0.05, 9.89, 39.77], [2.03, 9.88, 38.5], [0.03, 8.0, 37.33], [1.99, 9.9, 36.14], [0.01, 9.92, 34.88], [1.98, 7.99, 33.83]], "largest_force_eV_per_A": 0.06}, "notes_on_the_results": {"warnings": ["The Fermi level has reached r²SCAN's own conduction band, whose carriers hold it back, so the barriers are less sure. The edges are read just behind the relaxed atoms.", "A negative barrier's size isn't reliable, since the edges were corrected after the charge had settled, and the k-mesh misses the band's extremum. It means that there is little or no barrier, and that the other is about the gap.", "The joined cell has rearranged, moving an atom of Sr in Sr₂Nb₂O₇ by 1.4 Å, and another search could end elsewhere."]}, "run_times": ["structure search with the learned potential PET-MAD and D3 (124 atoms): 331 s on 16 vCPUs (AMD EPYC).", "r²SCAN+rVV10 potentials and edges of a bulk crystal in our DFT code (22 atoms): 8 s on 16 vCPUs (AMD EPYC).", "HSE06 band edges of a bulk crystal in our DFT code (22 atoms): 18 s on 60 vCPUs (AMD EPYC).", "r²SCAN+rVV10 relaxation of a slab in our DFT code, 7 runs (36 to 124 atoms): 51 to 500 s each on 16 vCPUs (AMD EPYC).", "r²SCAN+rVV10 single point of a slab in our DFT code, 7 runs (36 to 124 atoms): 76 to 528 s each on 16 vCPUs (AMD EPYC, Intel Xeon)."]}